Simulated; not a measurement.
{"formula": "Bi(TeO3)F", "space_group": "Pca2_1", "property": "orbital make-up of the electronic states", "method": {"name": "r²SCAN, with Löwdin's projections of the states", "program": "our DFT code", "known_error": "In our tests on 61 crystals, our DFT code and VASP agreed within 0.05 eV on a centre and 1 point on a share nine times in ten, but another choice of orbitals often changes a share by 10 to 60% of itself, and typically moves a centre by 0.1 eV, or by 0.3 for an early metal's d and 0.7 for a metal's p."}, "notes": ["Our DFT code projects the states on free atoms' orbitals, made orthogonal by Löwdin's method, and our own script averages over energy, so counts and shares are approximate.", "A shell's centre is the mean energy of the middle 80% of its filled states, over all its element's atoms, and its marks are the means around their 10% and 90% points. Its count includes its share of the bonds, so a formally empty shell has one too.", "What a shell has below the lowest energy that is counted, as in the 2s bands of N, O and F, is left out, so its count can be short.", "Energies are from the valence-band top, and states are counted down to −12 eV, or −17 for Bi 6s and Te 5s. A shell may have gaps between its marks, so its centre is a mean and needn't be a level. Weight in a distant band can pull a mark far out, and the centre too.", "The shares of the highest filled and the lowest empty state are means over any states that are degenerate with them. Those within 0.3 eV can differ, since a flatter band nearby can outweigh that state.", "The rest of the states lies in shells that aren't named, such as most elements' outer s, or in no orbital, as between the atoms.", "These states are calculated without spin–orbit coupling, which would split Bi 6p and Te 5p.", "The remaining notes are on the crystal's structure and ground state.", "With spin–orbit coupling a gap in r²SCAN is usually too narrow, so it needn't be nearer the real one than the gap without."], "values": {"filled_shells": {"Bi 6s": {"electrons_per_atom": 1.9, "centre_eV": -7.93, "lower_mark_eV": -10.4, "upper_mark_eV": -0.7}, "Bi 6p": {"electrons_per_atom": 1.2, "centre_eV": -4.05, "lower_mark_eV": -5.6, "upper_mark_eV": -1.8}, "Te 5s": {"electrons_per_atom": 1.4, "centre_eV": -7.86, "lower_mark_eV": -10.3, "upper_mark_eV": -0.7}, "Te 5p": {"electrons_per_atom": 1.9, "centre_eV": -4.08, "lower_mark_eV": -5.7, "upper_mark_eV": -1.0}, "O 2p": {"electrons_per_atom": 5.0, "centre_eV": -2.63, "lower_mark_eV": -6.1, "upper_mark_eV": -0.7}, "F 2p": {"electrons_per_atom": 5.7, "centre_eV": -3.16, "lower_mark_eV": -4.8, "upper_mark_eV": -1.8}}, "shares_within_0.3_eV_of_the_valence_band_top_percent": {"O 2p": 69, "Te 5s": 9, "Bi 6s": 7, "Te 5p": 7, "F 2p": 4, "Bi 6p": 1, "the rest": 3}, "shares_within_0.3_eV_of_the_conduction_band_bottom_percent": {"Te 5p": 36, "Bi 6p": 32, "O 2p": 13, "F 2p": 2, "Te 5s": 1, "Bi 6s": 1, "the rest": 15}, "shares_of_the_highest_filled_state_percent": {"O 2p": 72, "Te 5s": 11, "Te 5p": 7, "Bi 6s": 5, "F 2p": 2, "Bi 6p": 1, "the rest": 2}, "shares_of_the_lowest_empty_state_percent": {"Te 5p": 40, "Bi 6p": 28, "O 2p": 13, "F 2p": 1, "Te 5s": 1, "the rest": 16}}, "structure": {"cell": {"a": 6.718, "b": 7.147, "c": 7.597}, "sites": [["Bi", "4a", 0.1512, 0.1601, 0], ["Te", "4a", 0.1893, 0.6453, 0.1773], ["O", "4a", 0.0582, 0.2309, 0.7041], ["O", "4a", 0.0871, 0.4667, 0.0174], ["O", "4a", 0.2042, 0.8239, 0.5195], ["F", "4a", 0.0748, 0.1579, 0.3124]], "relaxed_in": "r²SCAN", "starting_structure": "a guess, made by putting other elements into another crystal's structure, and relaxing or resizing it with learned potentials"}, "ground_state": {"method": "r²SCAN", "program": "our DFT code", "energy_above_hull_meV_per_atom": 0, "magnetic_order": "none"}, "notes_on_the_results": {"notes": ["The remaining notes are on the crystal's structure and ground state.", "Without spin–orbit coupling, a wide gap in r²SCAN of an oxide of Bi is typically within about 10% of the measured edge of absorption."]}, "run_times": {"this_property": ["Our DFT code, r²SCAN single point with density of states (24 atoms, 4×4×4 k-mesh, 576-point k-mesh for the density of states): 1.8 min on 16 vCPUs (AMD EPYC)."]}}